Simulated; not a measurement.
{"material": "P6₃/mmc La(0001) on P3₁21 Se(10-10)", "family": "metals on semiconductors and insulators", "design": {"substrate": "Se", "film": "La", "fit": 1}, "method": "Our DFT code. r²SCAN+rVV10 with PAW at 480 eV and a dipole correction, on two stoichiometric slabs that meet at one interface, in vacuum. A metal's slab is about 12 Å thick, and another's about 18 to 22 Å, or less in the densest crystals. The learned potential PET-MAD, with D3, thins the strained film, relaxes each slab's far face, and searches the placings of a few stored endings. It moves a magnetic metal, and some other magnets, only as a whole, and those thin as a usual metal does. For up to three pairs of endings, DFT then relaxes up to 6 Å on each side of the interface, with the rest of the film rigid, and the same atoms of each slab alone. The values are those of the pair with the highest work of separation less the cost of its two cuts, which is the potential's less what the bare slabs gain in DFT. Band edges are the unstrained bulk crystals' in HSE06, plus spin–orbit shifts from r²SCAN in VASP where an element is as heavy as Cu (in a magnet, only with Se, Br, Te or I). They are lined up by the atoms' potentials in each slab's middle, and followed to the interface along any field there. Where a metal's carriers enter r²SCAN's own bands, they are read just behind the relaxed atoms. The crystals were relaxed once beforehand in VASP's r²SCAN+rVV10, and PET-MAD ranked their faces.", "check_against_measurements": {"summary": "The barriers were compared with published measurements on 249 pairs, whatever face was measured and with a pair's two barriers related by its measured gap, and were 0.45 eV off for electrons and 0.53 for holes (root mean square), with the largest misses on wide gaps. Their differences between two substrates under one metal beat predicting none, though for electrons only narrowly without the gaps of over 5 eV, but those between two metals on one substrate didn't: they were 0.44 eV off against 0.38, though 70% of those measured at 0.2 eV or more had the right sign. The works were compared with those of 62 pairs, mostly from liquid drops on ceramics or glass and then raised by 28% (the median by which the solid metals' calculated surface energies exceed their liquids' measured surface tensions), and were 0.76 J/m² too high on average, most of all on nitrides, SiC and diamond, and their differences were worse than predicting none (1.04 against 0.54 J/m²). The dipole is unchecked. Where two metals' barriers were calculated to differ by 0.65 eV or more, the measured difference was typically a third of that, so a ranking of metals is the calculation's, and may not hold in real contacts. The 25 electron barriers that were calculated at 0.6 eV or less, with 1.5 eV or more for holes, were 0.5 eV too low on average. About a fifth of the library was added after this comparison: most of its magnets, ordered alloys and semimetals, every crystal of over 24 atoms, and those with Pr, Nd or a noble gas. Eleven electron barriers with those metals, seven of them Cr's, were then 0.77 eV off, or 0.43 without Cr on BN, which was 2.2 eV too low. Three more were stopped unfinished.", "properties": {"electron barrier": {"bar": "missed, with an error in a change of substrate of 0.63 eV, against a bar of 0.40 and 1.31 for predicting no change", "least_change_taken_as_resolved": "0.65 eV"}, "hole barrier": {"bar": "missed, with an error in a change of substrate of 0.80 eV, against a bar of 0.40 and 1.71 for predicting no change", "least_change_taken_as_resolved": "0.8 eV"}}, "failed": {"a barrier's change between two metals on one substrate": "an error of 0.44 eV, against a bar of 0.40 and 0.38 for predicting no change", "work of separation": "an error in a change of 1.04 J/m², against a bar of 0.45 and 0.54 for predicting no change"}}, "known_limit": "Against measurements of liquid metals on crystals with a gap, this method's works of separation did worse than predicting no change. They are those of ideal, clean faces, and can be many times the measured ones, above all on diamond, SiC and nitrides.", "no_result": "In the learned potential PET-MAD the two crystals' atoms mix at once, so the search found no abrupt interface.", "run_times": ["r²SCAN+rVV10 potentials and edges of a bulk crystal in our DFT code (3 atoms): 14 s on 16 vCPUs (Intel Xeon).", "HSE06 band edges of a bulk crystal in our DFT code (3 atoms): 12 s on 16 vCPUs (AMD EPYC)."]}